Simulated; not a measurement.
{"property": "nucleation of a metal on a surface: a small cluster, flat against heaped", "metal": "Zn", "atoms": 2, "substrate": "Al(111)", "series": ["Zn clusters on Al(111), by the number of atoms", "Clusters of 2 atoms on Al(111), by the metal", "Clusters of 2 Zn atoms, by the substrate"], "slab": "The slab was cut from the bulk crystal, and its lowest 32 atoms are held. Its cell has 64 atoms.", "method": "Plane-wave PAW DFT, with a dipole correction, a 3×3 k-mesh and 0.15 eV of Gaussian smearing, from which the energies are extrapolated to none. r²SCAN+rVV10 (cutoff 450 eV) chose the structures. RPBE (420 eV) and PBEsol (420 eV) relaxed those again wherever they give a value, with no wider search. Each of these has its own lattice constant. In the DFT code each final energy had a search for lower electronic states with collinear spins, which doesn't try every magnetic order. There is no spin–orbit, zero-point or thermal term, and no vibrations were calculated. The free atom is in each method's lowest state, which needn't be the real atom's.", "search": "The learned potentials PET-MAD-S v1.6.0 and PET-OMat-S v1.0.0 (with D3) relaxed 200 random, grown and altered starts, and any that split or came within 4.3 Å of its periodic image was dropped. r²SCAN+rVV10 at 450 eV on a 2×2 k-mesh shifted off Γ began to relax 14 of their low structures, and went on with 7, of which 4 had the full settings. A potential also chose some of the relaxations' steps, but every structure here ends on DFT's own forces (at most 0.06 eV/Å, or 0.08 in the other relaxed methods).", "definitions": "A cluster is heaped if an atom sits on top of others, or stands over 1.2 Å above one and clearly further from the slab, so an upright one counts. Any other is called flat, and can be tilted, puckered or even three-dimensional. Either may be a saddle. One under which a bond of the slab has parted counts apart, as reacted. Reactions, alloying and defects weren't searched for. But for their difference, the energies are of the lower of flat and heaped, and a positive binding is a gain.", "known_errors": "This method missed our own marks against measurements. In r²SCAN+rVV10, dimers' binding on metals had a median error of 47% (0.09 eV; always guessing the measured median gives 34%), too strong in 6 of 14, with the right sign in 10 of 11 changes over 0.1 eV. Lone atoms' binding, nearly all on metals, had a median error of 26% (0.53 eV; always guessing the measured median gives 15%), too strong in 21 of 26, with the right sign in 48 of 62 changes over 0.1 eV. Whether the flat cluster of six is the lower gave the observed wetting in 50 of 59 pairs, and wrongly said 'wets' in 9 and 'does not wet' in 0, while guessing that metals alone are wetted gets 50. No nitride, silica or passivated face was among these. A search of twice the effort from another seed, on 25 random pairs of this sort, ended over 0.1 eV lower for 8 of 129 structures and as much higher for 1 (by at most 1.2 eV, or 11% of that one's binding against free atoms). It found 6 forms that the first hadn't, and missed 3. With a denser mesh (and a metal one layer thicker) or a wider sheet, the binding per atom of 12 clusters of four against free atoms moved by at most 0.09 eV (2%). Heaped less flat moved by at most 0.11 eV (10% of its mean size), but for one case whose new search missed the lowest heap, by 2.0 eV.", "energies_eV": {"heaped less flat, for the whole cluster (positive if flat is lower)": {"r²SCAN+rVV10": 0.74, "RPBE": 0.36, "PBEsol": 0.75}, "binding per atom, against lone adatoms": {"r²SCAN+rVV10": 0.17, "RPBE": 0.09, "PBEsol": 0.16}, "binding of the last atom, against a lone adatom": {"r²SCAN+rVV10": 0.34, "RPBE": 0.17, "PBEsol": 0.31}, "energy per atom over the bulk metal": {"r²SCAN+rVV10": 0.56, "RPBE": 0.23, "PBEsol": 0.47}, "binding per atom, against free atoms": {"r²SCAN+rVV10": 1.13, "RPBE": 0.51, "PBEsol": 1.12}}, "agreement_on_the_sign": {"heaped less flat, for the whole cluster (positive if flat is lower)": "all 3 methods agree", "binding per atom, against lone adatoms": "all 3 methods agree"}, "structures_in_r²SCAN+rVV10": {"surface_cell_ang": [[11.28, 0.0], [5.64, 9.77]], "flat": {"shape": "a line", "raised_atoms": 0, "distances_between_neighbours_ang": [2.49], "each_atom's_nearest_in_the_slab_ang": ["Al 2.60, Al 2.63, Al 2.66", "Al 2.61, Al 2.62, Al 2.64"], "heights_over_the_clean_slab's_highest_atom_but_H_ang": [1.98, 1.98], "largest_move_of_a_slab_atom_but_H_ang": 0.2, "atoms'_Hirshfeld_moments_muB": [0.0, 0.0], "moment_of_the_cell_muB": 0.0, "work_function_eV": 4.2, "binding_within_the_cluster_lifted_off_and_frozen_eV": -0.05, "binding_of_that_frozen_cluster_to_the_slab_eV": 2.3, "distance_to_its_periodic_image_ang": 8.8, "atoms_from_its_middle_ang": ["Zn 1.25 0.01 0.00", "Zn -1.25 -0.01 0.00"], "nearest_slab_atoms_ang": ["Al 2.85 0.76 -1.90", "Al -2.87 0.76 -1.90", "Al -0.02 0.84 -2.15", "Al -1.44 -1.76 -1.98", "Al 1.41 -1.75 -1.98"]}, "heaped": {"shape": "a line", "raised_atoms": 1, "distances_between_neighbours_ang": [2.49], "each_atom's_nearest_in_the_slab_ang": ["Al 4.66", "Al 2.55, Al 2.56, Al 2.56"], "heights_over_the_clean_slab's_highest_atom_but_H_ang": [4.38, 1.9], "largest_move_of_a_slab_atom_but_H_ang": 0.08, "atoms'_Hirshfeld_moments_muB": [0.0, 0.0], "moment_of_the_cell_muB": 0.0, "work_function_eV": 3.84, "binding_within_the_cluster_lifted_off_and_frozen_eV": -0.05, "binding_of_that_frozen_cluster_to_the_slab_eV": 1.57, "distance_to_its_periodic_image_ang": 11.3, "atoms_from_its_middle_ang": ["Zn -0.05 0.03 1.24", "Zn 0.05 -0.03 -1.24"], "nearest_slab_atoms_ang": ["Al 1.53 0.82 -3.15", "Al 0.06 -1.74 -3.14", "Al -1.42 0.82 -3.15"]}}, "lone_adatom": {"binding_against_the_free_atom_eV": {"r²SCAN+rVV10": 0.95, "RPBE": 0.42, "PBEsol": 0.96}, "in_r²SCAN+rVV10": {"each_atom's_nearest_in_the_slab_ang": ["Al 2.61, Al 2.61, Al 2.61"], "heights_over_the_clean_slab's_highest_atom_but_H_ang": [1.98], "largest_move_of_a_slab_atom_but_H_ang": 0.06, "atoms'_Hirshfeld_moments_muB": [0.0], "moment_of_the_cell_muB": 0.0, "work_function_eV": 4.18}}, "free_atom's_unpaired_electrons": {"r²SCAN+rVV10": 0.0, "RPBE": 0.0, "PBEsol": 0.0}, "bulk_metal_cohesive_energy_eV": {"r²SCAN+rVV10": 1.69, "RPBE": 0.74, "PBEsol": 1.58}, "clean_slab_in_r²SCAN+rVV10": {"work_function_eV": 4.14}, "run_times": ["search for a cluster's structures on the learned potential PET-MAD-S v1.6.0, 2 runs (65 to 66 atoms): 87 to 193 s each on 8 vCPUs (AMD EPYC, Intel Xeon).", "search for a cluster's structures on the learned potential PET-OMat-S v1.0.0, 2 runs (65 to 66 atoms): 45 to 93 s each on 8 vCPUs (AMD EPYC, Intel Xeon).", "r²SCAN+rVV10 points of a first look at a cluster (first steps chosen on PET-MAD-S v1.6.0, corrected to them), in the DFT code, 8 runs (65 to 66 atoms): 16 to 26 s each on one H100.", "r²SCAN+rVV10 points of a first look at a cluster (first steps chosen on PET-OMat-S v1.0.0, corrected to them), in the DFT code, 10 runs (65 to 66 atoms): 14 to 25 s each on one H100.", "r²SCAN+rVV10 points that relax a cluster, with the search for lower states (first steps chosen on PET-OMat-S v1.0.0, corrected to them), in the DFT code, 3 runs (65 to 66 atoms): 20 to 26 s each on one H100.", "r²SCAN+rVV10 points that relax a cluster, with the search for lower states (first steps chosen on PET-MAD-S v1.6.0, corrected to them), in the DFT code, 3 runs (65 to 66 atoms): 22 to 24 s each on one H100.", "RPBE points that relax a cluster, with the search for lower states (first steps chosen on PET-OMat-S v1.0.0, corrected to them), in the DFT code (66 atoms): 18 s on one H100.", "PBEsol points that relax a cluster, with the search for lower states (first steps chosen on PET-OMat-S v1.0.0, corrected to them), in the DFT code (66 atoms): 17 s on one H100.", "r²SCAN+rVV10 single points of a cluster lifted off its slab, with the search for lower states, in the DFT code, 2 runs (2 atoms): 9 s each on one H100.", "RPBE points that relax a cluster, with the search for lower states (first steps chosen on PET-MAD-S v1.6.0, corrected to them), in the DFT code, 2 runs (65 to 66 atoms): 20 to 25 s each on one H100.", "PBEsol points that relax a cluster, with the search for lower states (first steps chosen on PET-MAD-S v1.6.0, corrected to them), in the DFT code, 2 runs (65 to 66 atoms): 18 to 22 s each on one H100.", "r²SCAN+rVV10 relaxation of a bulk metal in the DFT code, 2 runs (1 to 2 atoms): 7 to 10 s each on 8 vCPUs (AMD EPYC).", "r²SCAN+rVV10 relaxation of a clean slab (64 atoms): 83 s on 16 vCPUs (AMD EPYC).", "test of whether clusters break a slab's bonds, on the learned potential PET-MAD-S v1.6.0 (68 atoms): 124 s on 4 vCPUs (AMD EPYC).", "test of whether clusters break a slab's bonds, on the learned potential PET-OMat-S v1.0.0 (68 atoms): 80 s on 4 vCPUs (AMD EPYC).", "r²SCAN+rVV10 points that relax a cluster (first steps chosen on PET-OMat-S v1.0.0, corrected to them), in the DFT code, 2 runs (65 atoms): 16 s each on one H100.", "RPBE relaxation of a bulk metal in the DFT code, 2 runs (1 to 2 atoms): 6 to 8 s each on 8 vCPUs (AMD EPYC).", "RPBE relaxation of a clean slab, 2 runs (64 atoms): 8 to 51 s each on 16 vCPUs (AMD EPYC).", "PBEsol relaxation of a bulk metal in the DFT code, 2 runs (1 to 2 atoms): 5 to 8 s each on 8 vCPUs (AMD EPYC).", "PBEsol relaxation of a clean slab, 2 runs (64 atoms): 7 to 42 s each on 16 vCPUs (AMD EPYC).", "r²SCAN+rVV10 single point of a clean slab, with the search for lower states, in the DFT code (64 atoms): 96 s on 16 vCPUs (AMD EPYC).", "r²SCAN+rVV10 states of a free atom in the DFT code (1 atoms): 23 s on 8 vCPUs (AMD EPYC).", "RPBE single point of a clean slab, with the search for lower states, in the DFT code (64 atoms): 65 s on 16 vCPUs (AMD EPYC).", "RPBE states of a free atom in the DFT code (1 atoms): 7 s on 8 vCPUs (AMD EPYC).", "PBEsol single point of a clean slab, with the search for lower states, in the DFT code (64 atoms): 65 s on 16 vCPUs (AMD EPYC).", "PBEsol states of a free atom in the DFT code (1 atoms): 11 s on 8 vCPUs (AMD EPYC)."]}